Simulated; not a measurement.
{"film": "amorphous In–Ga oxide (In:Ga = 1:2)", "defect": "an added N₂ molecule", "series": "N₂ molecules in amorphous In–Ga oxide (In:Ga = 1:2), from site to site", "method": "Plane-wave PAW DFT in our DFT code, at the one k-point (¼, ¼, ¼) and at the film's own fixed lattice. r²SCAN found the structures, with the middle of a smooth cutoff at 330 eV in the searches and then at 540 eV. HSE06, DD-PBE0 and HISS are single points at those structures, at 510 eV. DD-PBE0 has 1/ε∞ = 0.284 of exact exchange, by the film's calculated ε∞, and HISS is a double range-separated hybrid. An even number of electrons was relaxed without spin, and then tested for a lower magnetic state in r²SCAN, but not in the hybrids. \"HSE06, relaxed\" is no single point, but has each structure converged again in HSE06. At each charge DFT relaxed starting structures about the site. Where a first round of those gave a form of the wanted sort, with an even number of electrons, a learned potential proposed more. The lowest form of that sort was taken, which needn't be the lowest in the cell. Where hops were searched, it then settled, step by step, into any lower minimum that it reaches with its charge kept, either over less than 0.2 eV or, if that minimum is no hop away, by a way no higher than its lowest hop. The film wasn't annealed about it. Only whole, neutral N₂ was searched. The first starts lay within about 3.5 Å of the chosen O, and were followed wherever they relaxed to. No dispersion correction was added, which would lower a molecule's energy in the film. Its turning and rattling are treated as harmonic vibrations, which is crude in a wide void. A hop moves the defect by over 1.5 Å, or changes which anions are bonded to each other. It keeps its charge all the way, and in r²SCAN has a barrier back of at least 0.15 eV. Ways on which the charge leaves for a band weren't aimed at, and don't count. A hop may only cross the void that it's in, and leaving that can take several times as much, so the lowest doesn't show how mobile it is. It starts beside its cell's widest void, so the barriers to leaving that are probably higher than those between narrower places. A hop's barrier is r²SCAN's highest saddle over the start, with no zero-point energy or correction for images. Where it has several, those within 0.1 eV of that one were tested too, and some lower ones, as where its prefactor is large. Its rate adds the waiting time over any of them that lengthens the wait by a quarter or more in some method. An untested one may still be the slowest. A rate is along that one way, and counts no time in any minimum but the start. A hop's end may fall further. A single hop may be undone, so these aren't the activation energies of diffusion. Climbing-image nudged elastic bands (NEBs) ran towards the likeliest neighbouring minima. A saddle was sought at each hump, and any that converged was relaxed down both sides, until saddles, or NEBs with no hump, joined the two ends, or a few rounds had run. The lowest hops found are given, with each sort of end in turn. Rates are from harmonic transition-state theory with quantum modes and no thermal expansion, times Skodje and Truhlar's tunnelling factor for a parabolic barrier. A prefactor is one saddle's rate divided by exp(−barrier/kT), so it includes the zero-point energy, which the barrier leaves out. Every method's rate has r²SCAN's prefactor, in which any other mode within 15 cm⁻¹ of zero counts as 15. The modes are the whole cell's, at the lower cutoff. Structures and charges are r²SCAN's. A way that was still unjoined after a few rounds of NEBs was dropped, unless those put it under every joined hop, in which case more were run. In, Ga and Zn count as bonded to O, F or N within 2.65, 2.35 and 2.5 Å, and to Cl within 0.35 more. Two anions are bonded within 2.1 Å, or 2.3 with Cl. A metal's count of O leaves out an added O₂. Its bond to O is broken or made if it passes that length by 0.15 Å on both sides.", "film's_making": "The film is modelled by 8 cubic, periodic and stoichiometric cells of 180 atoms, with no surface and no hydrogen of their own. A learned potential cooled each from a melt, at 10 K/ps from 1,900 to 700 K, at no pressure. r²SCAN relaxed the cells to zero pressure, though a cube keeps a shear stress of about 1 GPa, and aged them: it put a vacancy (neutral, and +2) or a proton at each O, or a hydride beside each metal atom, relaxed, undid that and relaxed again, and kept any form that was over 0.04 eV lower with no O–O or metal–metal bond. A wider search can still find lower ones. A sputtered or ALD film isn't made so, and its structure may differ.", "known_errors": "At 14 sites of seven such defects in two compositions, r²SCAN's search was repeated with about twice the starts and paths. Two, of F and Cl in an O's place, found lower starts and hadn't ended. Of the others' 14 lowest barriers, eight stayed within 0.05 eV, and six fell, by 3 to 23%, so a lower hop is often missed. Converged again in cells four times as large, in r²SCAN at the lower cutoff, 13 barriers moved by 0.06 eV (root mean square; 4% of their mean), and one of them by about 20%. Another, which moves 26 atoms, didn't converge there. At the same structures, 94 r²SCAN barriers, none of them O₂'s, differed in VASP by 0.05 eV (root mean square; 4% of their mean), and the oxide ion's by 9%. Against the RPA at the same structures, 131 barriers of F, Cl, N₂ and the oxide ion differed by 8% in r²SCAN, 4% in HSE06, 5% in DD-PBE0 and 14% in HISS (root mean squares, over their mean of 1.3 eV). These defects' prefactors weren't tested, and nor was the harmonic approximation.", "lab_check": "We know of no measured barrier or rate that is surely this defect's, so these values are unchecked.", "cell": {"atoms": "In24 Ga48 O108", "side_Å": 13.04, "film's_density_g/cm³": 5.82}, "site": "cell 5, site 112, an O that was chosen beside its cell's widest void", "charges": [{"charge": "0", "start": {"it_is": "an N₂ molecule", "bonds": ["N–N at 1.093 Å"], "its_anions": [{"atom": "N", "its_metals_(and_how_many_O_each_has)": "In at 2.55 Å (5 O)", "Bader_charge_e": -0.02}, {"atom": "N", "its_metals_(and_how_many_O_each_has)": "Ga at 2.12 Å (5 O)", "Bader_charge_e": -0.11}]}, "search": "12 relaxations at neighbouring places, 19 NEBs and 10 saddles, some of which may be the same", "hops": [{"hop": "N₂ moves to another place", "its_move_Å": 3.92, "saddles_on_the_way": 1, "film's_change": {"furthest_move": "N by 3.98 Å", "move_over_0.5_Å": "2 N, 5 O, 2 In and 1 Ga", "bonds_broken": "3 In–O and 2 Ga–O", "bonds_made": "4 In–O and 3 Ga–O"}, "saddle": {"its_unstable_mode_moves_most": "N", "bonds": ["N–N at 1.098 Å"], "its_anions": [{"atom": "N", "its_metals_(and_how_many_O_each_has)": "In at 2.50 Å (5 O)", "Bader_charge_e": -0.11}, {"atom": "N", "its_metals_(and_how_many_O_each_has)": "none", "Bader_charge_e": 0.02}], "atoms_within_3.5_Å_of_the_moving_N_xyz": "N 0.00 0.00 0.00; N 0.30 -0.71 0.78; In -1.16 1.59 1.53; O 1.72 -1.23 -1.34; O -2.07 -0.30 1.61; O 1.83 0.89 1.78; Ga -0.04 -2.10 -1.76; Ga 2.28 0.48 -1.78; O -1.76 -2.21 -1.00; O -0.17 -0.76 -3.05; Ga -2.76 -1.50 0.43; O -1.94 2.69 -0.04; O 0.67 -3.34 -0.34; Ga 2.33 -2.53 -0.20", "imaginary_wavenumber_cm⁻¹": 105}, "end": {"it_is": "an N₂ molecule", "bonds": ["N–N at 1.094 Å"], "its_anions": [{"atom": "N", "its_metals_(and_how_many_O_each_has)": "In at 2.57 Å (6 O)", "Bader_charge_e": 0.02}, {"atom": "N", "its_metals_(and_how_many_O_each_has)": "In at 2.31 Å (5 O)", "Bader_charge_e": -0.12}]}, "end_over_the_start_eV": {"r²SCAN": 0.38, "HSE06": 0.37, "DD-PBE0": 0.35, "HISS": 0.38, "HSE06, relaxed": 0.38}, "barrier_eV": {"r²SCAN": 1.72, "HSE06": 1.67, "DD-PBE0": 1.64, "HISS": 1.67, "HSE06, relaxed": 1.68}, "barrier's_range_across_methods": {"eV": 0.08, "percent_of_their_mean": 5}, "zero-point_change_eV": 0.0, "rates": {"100 °C": {"prefactor_THz": 3.8, "log10_of_the_rate_per_second": {"r²SCAN": -10.6, "HSE06": -9.9, "DD-PBE0": -9.6, "HISS": -10.0, "HSE06, relaxed": -10.1}, "range_in_decades": 1.0}, "250 °C": {"prefactor_THz": 4.1, "log10_of_the_rate_per_second": {"r²SCAN": -3.9, "HSE06": -3.4, "DD-PBE0": -3.2, "HISS": -3.5, "HSE06, relaxed": -3.6}, "range_in_decades": 0.7}, "400 °C": {"prefactor_THz": 4.2, "log10_of_the_rate_per_second": {"r²SCAN": -0.2, "HSE06": 0.1, "DD-PBE0": 0.4, "HISS": 0.1, "HSE06, relaxed": 0.1}, "range_in_decades": 0.6}}}]}], "note_on_the_runs": "A run of rough relaxations has up to four, with the time of all and the steps of the longest.", "run_times": ["rough r²SCAN relaxations of a search, in our DFT code, 3 runs (182 atoms): 897 to 1,052 s each on 4 vCPUs (AMD EPYC, Intel Xeon).", "rough r²SCAN bands, with their saddles and descents, in our DFT code, 19 runs (182 atoms): 227 to 4,625 s each on 4 vCPUs (AMD EPYC, AMD EPYC 9755, Intel Xeon).", "r²SCAN saddle search and single point, in our DFT code (182 atoms): 390 s on 8 vCPUs (Intel Xeon).", "single points in HSE06, DD-PBE0, HISS, with the search for lower states, in our DFT code, 2 runs (182 atoms): 40 to 41 s each on one H100.", "HSE06 saddle search and single point, in our DFT code (182 atoms): 33 s on one H100.", "r²SCAN relaxation and single point, in our DFT code (182 atoms): 324 s on 8 vCPUs (Intel Xeon).", "HSE06 relaxation and single point, in our DFT code (182 atoms): 23 s on one H100.", "the whole cell's rough r²SCAN force constants, by finite differences, in our DFT code, 2 runs (182 atoms): 232 to 249 s each on one H100."]}